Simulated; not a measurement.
{"formula": "SnNb2Te4", "space_group": "P2_1/c", "property": "orbital make-up of the electronic states", "method": {"name": "r²SCAN+rVV10, with Löwdin's projections of the states", "program": "our DFT code", "known_error": "In our tests on 61 crystals, our DFT code and VASP agreed within 0.05 eV on a centre and 1 point on a share nine times in ten, but another choice of orbitals often changes a share by 10 to 60% of itself, and typically moves a centre by 0.1 eV, or by 0.3 for an early metal's d and 0.7 for a metal's p."}, "notes": ["Our DFT code projects the states on free atoms' orbitals, made orthogonal by Löwdin's method, and our own script averages over energy, so counts and shares are approximate.", "A shell's centre is the mean energy of the middle 80% of its filled states, over all its element's atoms, and its marks are the means around their 10% and 90% points. Its count includes its share of the bonds, so a formally empty shell has one too.", "Energies are from the Fermi level, and states are counted down to −17 eV. A shell may have gaps between its marks, so its centre is a mean and needn't be a level. Weight in a distant band can pull a mark far out, and the centre too.", "Densities of states are of both spins, and are converged to about 5%, except beside narrow peaks and in dips. Those at the Fermi level are averaged over about 0.1 eV, so beside a steep edge they take in its tail.", "The rest of the states lies in shells that aren't named, such as most elements' outer s, or in no orbital, as between the atoms. Most metals' empty p shells aren't projected on, so their neighbours' counts and shares take in part of that weight.", "These states are calculated without spin–orbit coupling, which would split Sn 5p and Te 5p."], "caution": "The crystal's structure or ground state is in some doubt; see the notes after the results.", "structure": {"cell": {"a": 6.737, "b": 8.142, "c": 15.115, "beta": 108.74}, "sites": [["Sn", "4e", 0.2503, 0.1257, 0.2511], ["Nb", "4e", 0.1421, 0.0289, 0.7496], ["Nb", "4e", 0.3581, 0.7198, 0.7501], ["Te", "4e", 0.0456, 0.2495, 0.3825], ["Te", "4e", 0.1434, 0.7459, 0.3818], ["Te", "4e", 0.356, 0.5036, 0.1175], ["Te", "4e", 0.4528, 0.0041, 0.1186]], "relaxed_in": "r²SCAN+rVV10", "starting_structure": "a guess, made by putting other elements into another crystal's structure, and relaxing or resizing it with learned potentials"}, "values": {"filled_shells": {"Sn 5s": {"electrons_per_atom": 1.4, "centre_eV": -8.16, "lower_mark_eV": -12.3, "upper_mark_eV": -3.2}, "Sn 5p": {"electrons_per_atom": 2.5, "centre_eV": null, "lower_mark_eV": null, "upper_mark_eV": -1.7}, "Nb 4d": {"electrons_per_atom": 4.4, "centre_eV": -2.69, "lower_mark_eV": -7.0, "upper_mark_eV": -0.9}, "Te 5s": {"electrons_per_atom": 1.8, "centre_eV": -11.66, "lower_mark_eV": -12.8, "upper_mark_eV": -6.8}, "Te 5p": {"electrons_per_atom": 4.2, "centre_eV": -3.32, "lower_mark_eV": -5.6, "upper_mark_eV": -1.6}}, "states_at_the_fermi_level_per_eV_per_atom": 0.028, "mean_states_per_eV_per_atom_in_ranges_from_the_fermi_level": {"−1.5 to 0 eV": 0.36, "−0.3 to 0 eV": 0.052, "0 to 0.3 eV": 0.1, "0 to 1.5 eV": 0.55}, "shares_at_the_fermi_level_percent": {"Nb 4d": 66, "Te 5p": 21, "Sn 5p": 7, "Te 5s": 2, "Sn 5s": 1, "the rest": 3}, "states_at_the_fermi_level_per_eV_per_atom_of_its_element": {"Sn 5s": 0.002, "Sn 5p": 0.013, "Nb 4d": 0.065, "Te 5s": 0.001, "Te 5p": 0.01}}, "ground_state": {"method": "r²SCAN+rVV10", "program": "our DFT code", "energy_above_hull_meV_per_atom": 0, "magnetic_order": "none"}, "notes_on_the_results": {"notes": ["Part of Sn 5p lies far down, among the s bands, which pull its lower mark down to −11.1 eV, and can pull its centre too, which comes out at −4.46 eV, so neither is given as a value.", "Within 1.5 eV of the Fermi level the density of states, per eV and atom and averaged over about 0.1 eV, is highest (1.16) at +1.25 eV. Within 1.5 eV of the Fermi level it is lowest (0.022) at −0.05 eV.", "The remaining notes are on the crystal's structure and ground state.", "The ground state's bands, in r²SCAN+rVV10, touch or overlap only slightly, and that functional can close a real gap."]}, "run_times": {"this_property": ["Our DFT code, r²SCAN+rVV10 single point with density of states (28 atoms, 90 k-points, 400-point k-mesh for the density of states): 4.9 min on 16 vCPUs (AMD EPYC)."]}}